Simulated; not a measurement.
{"material": "Pm-3m TmAu(110) on R-3m GaGeTe(0001)", "family": "metals on semiconductors and insulators", "design": {"substrate": "GaGeTe", "film": "TmAu", "fit": 1}, "method": "One abrupt interface between two stoichiometric slabs in vacuum, at 0 K, with the film strained to the substrate. Indices are on the axes of each space group's standard setting. Each crystal was relaxed beforehand in r²SCAN+rVV10 in VASP. The learned potential PET-MAD ranked its faces and endings, and with D3 chose the arrangement, and but for magnetic metals and some other magnets set the film's thinning and inner displacements and each slab's far face, which DFT holds as they are. r²SCAN+rVV10 in our DFT code (PAW, 480 eV, dipole correction) relaxed up to 6 Å on each side of the interface, and the same atoms of each slab alone, for up to three pairs of endings. The values are those of the pair with the highest work of separation less the cost of its two cuts, which is the potential's less what the bare slabs gain in DFT. Band edges are those of the unstrained bulk crystals in HSE06, plus any spin–orbit shift from r²SCAN in VASP, lined up by the atoms' potentials in each slab's middle, and followed to the interface along any field there.", "check_against_measurements": {"summary": "The barriers were compared with published measurements on 249 pairs, whatever face was measured and with a pair's two barriers related by its measured gap, and were 0.45 eV off for electrons and 0.53 for holes (root mean square), with the largest misses on wide gaps. Their differences between two substrates under one metal beat predicting none, though for electrons only narrowly without the gaps of over 5 eV, but those between two metals on one substrate didn't: they were 0.44 eV off against 0.38, though 70% of those measured at 0.2 eV or more had the right sign. The works were compared with those of 62 pairs, mostly from liquid drops on ceramics or glass and then raised by 28% (the median by which the solid metals' calculated surface energies exceed their liquids' measured surface tensions), and were 0.76 J/m² too high on average, most of all on nitrides, SiC and diamond, and their differences were worse than predicting none (1.04 against 0.54 J/m²). The dipole is unchecked. Where two metals' barriers were calculated to differ by 0.65 eV or more, the measured difference was typically a third of that, so a ranking of metals is the calculation's, and may not hold in real contacts. The 25 electron barriers that were calculated at 0.6 eV or less, with 1.5 eV or more for holes, were 0.5 eV too low on average. About a fifth of the library was added after this comparison: most of its magnets, ordered alloys and semimetals, every crystal of over 24 atoms, and those with Pr, Nd or a noble gas. Eleven electron barriers with those metals, seven of them Cr's, were then 0.77 eV off, or 0.43 without Cr on BN, which was 2.2 eV too low. Three more were stopped unfinished.", "properties": {"electron barrier": {"bar": "missed, with an error in a change of substrate of 0.63 eV, against a bar of 0.40 and 1.31 for predicting no change", "least_change_taken_as_resolved": "0.65 eV"}, "hole barrier": {"bar": "missed, with an error in a change of substrate of 0.80 eV, against a bar of 0.40 and 1.71 for predicting no change", "least_change_taken_as_resolved": "0.8 eV"}}, "failed": {"a barrier's change between two metals on one substrate": "an error of 0.44 eV, against a bar of 0.40 and 0.38 for predicting no change", "work of separation": "an error in a change of 1.04 J/m², against a bar of 0.45 and 0.54 for predicting no change"}}, "known_limit": "Against measurements of liquid metals on crystals with a gap, this method's works of separation did worse than predicting no change. They are those of ideal, clean faces, and can be many times the measured ones, above all on diamond, SiC and nitrides. Where our DFT code holds a lanthanide's 4f shell in the core, it uses pslibrary's PAW files with an added f projector. That projector was set by agreement with VASP, so a repeat in VASP isn't wholly independent. Our DFT code often warns that a k-mesh, which is shifted off Γ, lacks the crystal's symmetry. For 107 bulk crystals with that warning, the HSE06 gaps were within 0.1 eV of VASP's. Its effect on the slabs is untested.", "warnings": ["Spin–orbit coupling may close or invert GaGeTe's gap, which these edges don't allow for, so they may be out by a few tenths of an eV.", "The 4f electrons of Tm are held in the core, as for a trivalent atom, by pslibrary's PAW files with an added f projector that was set by agreement with VASP.", "Nothing tests how far the two crystals would react in time, or whether this interface could be grown. Other faces, endings or oxygen contents can give very different values."], "substrate": {"formula": "GaGeTe", "space_group": "R-3m", "lattice_lengths_A": [4.054, 4.054, 35.182], "face": "(0001)", "cells_in_the_ending": 1, "outer_planes_before_relaxing": "Te, Ga at 1.3 Å", "on_the_relaxed_bare_face": "each element's outermost atom lies at a depth of 0.0 Å for Te, 1.3 Å for Ga and 3.7 Å for Ge", "hse06_gap_eV": 0.8, "r2scan_rvv10_gap_without_spin_orbit_coupling_eV": 0.51, "spin_orbit_coupling_included": true, "bare_ionisation_energy_eV": 4.62, "bare_electron_affinity_eV": 3.82}, "film": {"formula": "TmAu", "space_group": "Pm-3m", "lattice_lengths_A": [3.51, 3.51, 3.51], "face": "(110)", "cells_in_the_ending": 1, "outer_planes_before_relaxing": "TmAu, TmAu at 2.5 Å", "on_the_relaxed_bare_face": "each element's outermost atom lies at a depth of 0.0 Å for Tm and 0.2 Å for Au", "note": "The lattice lengths are the unstrained crystal's, and the bare levels the strained film's.", "bare_work_function_eV": 3.57}, "fit": "4 cells of TmAu(110) on 5 of GaGeTe(0001), with [001] along [10-10], in 71.2 Å² and 100 atoms; the film is strained by +2.1% and +0.0% in the plane and −0.9% along its normal", "values": {"electron_barrier_eV": 0.33, "hole_barrier_eV": 0.47, "work_of_separation_J_per_m2": 0.84, "shortest_distance_across_A": 2.91, "interface_dipole_eV": -0.58}, "standard_errors": {}, "definitions": {"electron_barrier_eV": "The substrate's conduction edge less the Fermi level.", "hole_barrier_eV": "The Fermi level less the substrate's valence edge.", "work_of_separation_J_per_m2": "The energy to part the interface into two relaxed slabs, with the film still strained.", "shortest_distance_across_A": "The shortest distance between an atom of the substrate and one of the film.", "interface_dipole_eV": "How far joining raises the film's levels against the substrate's, from where a common vacuum level puts them."}, "search": ["the learned potential PET-MAD, with D3's dispersion, relaxed 32 placings, and has a work of separation of 0.81 J/m² for this one", "GaGeTe ends, before relaxing and in one cell of its face, in Te, Ga at 1.3 Å", "TmAu ends, before relaxing and in one cell of its face, in TmAu, TmAu at 2.5 Å", "the potential has no spin, and was given Y in place of Tm"], "other_endings": [], "bonding": "shortest distance across 2.91 Å (Au–Te, the film's atom first); contacts within 1.17 times their covalent radii and 0.7 Å of both atoms' shortest: Au–Te 4.2 per nm² at 2.91–3.00 Å, Tm–Te 11.2 per nm² at 3.18–3.37 Å", "structure": {"cell_A": [[0.0, 7.022, 0.0], [-10.135, -3.511, 0.0], [0.0, 0.0, 48.0]], "symbols": "Te Ga Ge Ge Ga Te Te Ga Ge Ge Ga Te Te Ga Ge Ge Ga Te Te Ga Ge Ge Ga Te Te Ga Ge Ge Ga Te Te Ga Ge Ge Ga Te Te Ga Ge Ge Ga Te Te Ga Ge Ge Ga Te Te Ga Ge Ge Ga Te Te Ga Ge Ge Ga Te Tm Au Tm Au Tm Au Tm Au Tm Au Tm Au Tm Au Tm Au Tm Au Tm Au Tm Au Tm Au Tm Au Tm Au Tm Au Tm Au Tm Au Tm Au Tm Au Tm Au", "substrate_atoms": 60, "positions_from_the_learned_potential_A": [[-8.1, 0.0, 7.45], [-6.07, 1.17, 8.71], [-6.08, 1.17, 11.13], [-8.11, 2.34, 11.94], [-8.11, 2.34, 14.37], [-6.08, 3.51, 15.63], [-8.11, 2.34, 19.19], [-10.13, 3.51, 20.45], [-6.08, 3.51, 22.88], [-6.09, 1.17, 23.7], [-6.15, 1.21, 26.17], [-8.17, 2.39, 27.63], [-4.05, 0.0, 7.45], [-2.02, 1.17, 8.71], [-2.03, 1.17, 11.13], [-4.05, 2.34, 11.94], [-4.05, 2.34, 14.37], [-2.03, 3.51, 15.63], [-4.05, 2.34, 19.19], [-6.08, 3.51, 20.45], [-2.03, 3.51, 22.88], [-2.03, 1.17, 23.7], [-2.02, 1.19, 26.16], [-4.08, 2.41, 27.45], [-6.07, 3.51, 7.45], [-4.05, 4.68, 8.71], [-4.05, 4.68, 11.13], [-6.08, -1.17, 11.94], [-6.08, -1.17, 14.37], [-4.05, -0.0, 15.63], [-6.08, -1.17, 19.19], [-8.11, 0.0, 20.45], [-4.05, -0.0, 22.88], [-4.05, 4.68, 23.66], [-4.07, 4.84, 26.1], [-6.03, -1.12, 27.65], [-10.13, 3.51, 7.45], [-8.1, -2.34, 8.71], [-8.11, -2.34, 11.13], [-10.13, -1.17, 11.94], [-0.0, 2.34, 14.37], [-8.11, -0.0, 15.63], [-10.13, -1.17, 19.19], [-2.03, 3.51, 20.45], [-8.11, -0.0, 22.88], [-8.1, -2.34, 23.69], [-8.05, -2.28, 26.17], [-10.11, -1.1, 27.47], [-2.02, 3.51, 7.45], [-10.13, 1.17, 8.71], [-10.13, 1.17, 11.13], [-2.03, 5.85, 11.94], [-2.03, 5.85, 14.37], [-0.0, 7.02, 15.63], [-2.03, 5.85, 19.19], [-4.05, -0.0, 20.45], [-0.0, 7.02, 22.88], [-0.0, 4.68, 23.66], [-0.01, 4.84, 26.1], [-2.04, 5.9, 27.57], [-4.49, 0.76, 40.55], [-1.96, 6.03, 40.28], [-1.95, 0.76, 37.92], [-4.48, -1.0, 38.08], [-4.48, 0.76, 35.4], [-1.95, 6.02, 35.4], [-1.95, 0.74, 32.9], [-4.52, -1.01, 32.66], [-4.49, 0.77, 30.18], [-1.95, 6.07, 30.55], [-9.55, -2.75, 40.55], [-7.02, 2.52, 40.28], [-7.02, 4.27, 37.92], [-9.55, 2.52, 38.08], [-9.55, -2.76, 35.4], [-7.01, 2.51, 35.4], [-7.01, 4.27, 32.9], [-9.51, 2.5, 32.7], [-9.53, -2.75, 30.18], [-7.0, 2.51, 30.62], [-4.49, 4.27, 40.55], [-1.96, 2.52, 40.28], [-1.95, 4.27, 37.92], [-4.48, 2.52, 38.08], [-4.48, 4.27, 35.4], [-1.95, 2.51, 35.4], [-1.96, 4.29, 32.88], [-4.45, 2.52, 32.76], [-4.49, 4.25, 30.13], [-1.96, 2.51, 30.62], [-9.55, 0.76, 40.55], [-7.02, -0.99, 40.28], [-7.02, 0.76, 37.92], [-9.55, -1.0, 38.08], [-9.55, 0.76, 35.4], [-7.01, -1.0, 35.4], [-7.02, 0.76, 32.91], [-9.6, -1.0, 32.73], [-9.56, 0.74, 30.15], [-7.05, -0.96, 30.61]], "relaxed_positions_A": [[-8.1, 0.0, 7.45], [-6.07, 1.17, 8.71], [-6.08, 1.17, 11.13], [-8.11, 2.34, 11.94], [-8.11, 2.34, 14.37], [-6.08, 3.51, 15.63], [-8.11, 2.34, 19.19], [-10.13, 3.51, 20.45], [-6.08, 3.51, 22.88], [-6.08, 1.17, 23.7], [-6.17, 1.21, 26.21], [-8.17, 2.41, 27.76], [-4.05, 0.0, 7.45], [-2.02, 1.17, 8.71], [-2.03, 1.17, 11.13], [-4.05, 2.34, 11.94], [-4.05, 2.34, 14.37], [-2.03, 3.51, 15.63], [-4.05, 2.34, 19.19], [-6.08, 3.51, 20.45], [-2.03, 3.51, 22.88], [-2.02, 1.17, 23.7], [-2.0, 1.23, 26.16], [-4.06, 2.44, 27.45], [-6.07, 3.51, 7.45], [-4.05, 4.68, 8.71], [-4.05, 4.68, 11.13], [-6.08, -1.17, 11.94], [-6.08, -1.17, 14.37], [-4.05, 0.0, 15.63], [-6.08, -1.17, 19.19], [-8.11, 0.0, 20.45], [-4.05, 0.0, 22.88], [-4.05, 4.68, 23.66], [-4.08, 4.88, 26.11], [-5.95, -1.1, 27.77], [-10.13, 3.51, 7.45], [-8.1, -2.34, 8.71], [-8.11, -2.34, 11.13], [-10.13, -1.17, 11.94], [0.0, 2.34, 14.37], [-8.11, 0.0, 15.63], [-10.13, -1.17, 19.19], [-2.03, 3.51, 20.45], [-8.11, 0.0, 22.88], [-8.1, -2.35, 23.7], [-7.95, -2.29, 26.2], [-10.07, -1.08, 27.46], [-2.02, 3.51, 7.45], [-10.13, 1.17, 8.71], [-10.13, 1.17, 11.13], [-2.03, 5.85, 11.94], [-2.03, 5.85, 14.37], [0.0, 7.02, 15.63], [-2.03, 5.85, 19.19], [-4.05, 0.0, 20.45], [0.0, 7.02, 22.88], [0.0, 4.68, 23.66], [0.07, 4.87, 26.12], [-2.0, 5.92, 27.5], [-4.5, 0.79, 40.24], [-1.97, 6.06, 39.98], [-1.96, 0.79, 37.62], [-4.49, -0.96, 37.77], [-4.49, 0.79, 35.09], [-1.96, 6.05, 35.09], [-1.96, 0.77, 32.69], [-4.56, -0.99, 32.54], [-4.49, 0.8, 30.14], [-1.96, 6.08, 30.41], [-9.56, -2.72, 40.24], [-7.03, 2.55, 39.98], [-7.03, 4.3, 37.62], [-9.56, 2.55, 37.77], [-9.56, -2.72, 35.09], [-7.03, 2.54, 35.09], [-7.02, 4.3, 32.71], [-9.48, 2.53, 32.56], [-9.56, -2.72, 30.14], [-6.93, 2.56, 30.49], [-4.5, 4.3, 40.24], [-1.97, 2.55, 39.98], [-1.96, 4.3, 37.62], [-4.49, 2.55, 37.77], [-4.49, 4.3, 35.09], [-1.96, 2.54, 35.09], [-1.96, 4.33, 32.69], [-4.44, 2.55, 32.61], [-4.48, 4.29, 30.1], [-1.97, 2.54, 30.49], [-9.56, 0.79, 40.24], [-7.03, -0.96, 39.98], [-7.03, 0.79, 37.62], [-9.56, -0.96, 37.77], [-9.56, 0.79, 35.09], [-7.03, -0.97, 35.09], [-7.03, 0.79, 32.71], [-9.62, -0.98, 32.6], [-9.59, 0.78, 30.12], [-7.14, -0.95, 30.49]], "largest_force_eV_per_A": 0.036}, "run_times": ["structure search with the learned potential PET-MAD and D3 (100 atoms): 162 s on 16 vCPUs (AMD EPYC).", "r²SCAN+rVV10 potentials and edges of a bulk crystal in our DFT code (6 atoms): 5 s on 16 vCPUs (AMD EPYC).", "HSE06 band edges of a bulk crystal in our DFT code (6 atoms): 15 s on 16 vCPUs (AMD EPYC).", "r²SCAN+rVV10 relaxation of a slab in our DFT code, 3 runs (40 to 100 atoms): 69 to 329 s each on 16 vCPUs (AMD EPYC, Intel Xeon).", "r²SCAN+rVV10 single point of a slab in our DFT code (100 atoms): 406 s on 60 vCPUs (Intel Xeon).", "r²SCAN+rVV10 single point of a slab in our DFT code, 2 runs (40 to 60 atoms): 107 to 117 s each on 16 vCPUs (AMD EPYC, Intel Xeon)."]}